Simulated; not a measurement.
{"material": "Fm-3m Co(100) on P-3m1 Cs₂PtC₂(11-20)", "family": "metals on semiconductors and insulators", "design": {"substrate": "Cs2PtC2", "film": "Co Fm-3m", "fit": 1}, "method": "One abrupt interface between two stoichiometric slabs in vacuum, at 0 K, with the film strained to the substrate. Indices are on the axes of each space group's standard setting. Each crystal was relaxed beforehand in r²SCAN+rVV10 in VASP. The learned potential PET-MAD ranked its faces and endings, and with D3 chose the arrangement, and but for magnetic metals and some other magnets set the film's thinning and inner displacements and each slab's far face, which DFT holds as they are. r²SCAN+rVV10 in our DFT code (PAW, 480 eV, dipole correction) relaxed up to 6 Å on each side of the interface, and the same atoms of each slab alone, for up to three pairs of endings. The values are those of the pair with the highest work of separation less the cost of its two cuts, which is the potential's less what the bare slabs gain in DFT. Band edges are those of the unstrained bulk crystals in HSE06, plus any spin–orbit shift from r²SCAN in VASP, lined up by the atoms' potentials in each slab's middle, and followed to the interface along any field there.", "check_against_measurements": {"summary": "The barriers were compared with published measurements on 249 pairs, whatever face was measured and with a pair's two barriers related by its measured gap, and were 0.45 eV off for electrons and 0.53 for holes (root mean square), with the largest misses on wide gaps. Their differences between two substrates under one metal beat predicting none, though for electrons only narrowly without the gaps of over 5 eV, but those between two metals on one substrate didn't: they were 0.44 eV off against 0.38, though 70% of those measured at 0.2 eV or more had the right sign. The works were compared with those of 62 pairs, mostly from liquid drops on ceramics or glass and then raised by 28% (the median by which the solid metals' calculated surface energies exceed their liquids' measured surface tensions), and were 0.76 J/m² too high on average, most of all on nitrides, SiC and diamond, and their differences were worse than predicting none (1.04 against 0.54 J/m²). The dipole is unchecked. Where two metals' barriers were calculated to differ by 0.65 eV or more, the measured difference was typically a third of that, so a ranking of metals is the calculation's, and may not hold in real contacts. The 25 electron barriers that were calculated at 0.6 eV or less, with 1.5 eV or more for holes, were 0.5 eV too low on average. About a fifth of the library was added after this comparison: most of its magnets, ordered alloys and semimetals, every crystal of over 24 atoms, and those with Pr, Nd or a noble gas. Eleven electron barriers with those metals, seven of them Cr's, were then 0.77 eV off, or 0.43 without Cr on BN, which was 2.2 eV too low. Three more were stopped unfinished.", "properties": {"electron barrier": {"bar": "missed, with an error in a change of substrate of 0.63 eV, against a bar of 0.40 and 1.31 for predicting no change", "least_change_taken_as_resolved": "0.65 eV"}, "hole barrier": {"bar": "missed, with an error in a change of substrate of 0.80 eV, against a bar of 0.40 and 1.71 for predicting no change", "least_change_taken_as_resolved": "0.8 eV"}}, "failed": {"a barrier's change between two metals on one substrate": "an error of 0.44 eV, against a bar of 0.40 and 0.38 for predicting no change", "work of separation": "an error in a change of 1.04 J/m², against a bar of 0.45 and 0.54 for predicting no change"}}, "warnings": ["Nothing tests how far the two crystals would react in time, or whether this interface could be grown. Other faces, endings or oxygen contents can give very different values."], "caution": "Some of these results are doubtful; see the notes after them.", "substrate": {"formula": "Cs2PtC2", "space_group": "P-3m1", "lattice_lengths_A": [5.638, 5.638, 5.199], "face": "(11-20)", "cells_in_the_ending": 1, "outer_planes_before_relaxing": "Cs₂PtC₂, Cs₂PtC₂ at 2.8 Å", "on_the_relaxed_bare_face": "each element's outermost atom lies at a depth of 0.0 Å for Cs, 0.3 Å for C and 0.3 Å for Pt", "hse06_gap_eV": 1.51, "r2scan_rvv10_gap_without_spin_orbit_coupling_eV": 1.31, "spin_orbit_coupling_included": true, "bare_ionisation_energy_eV": 2.7, "bare_electron_affinity_eV": 1.19}, "film": {"formula": "Co", "space_group": "Fm-3m", "lattice_lengths_A": [3.502, 3.502, 3.502], "face": "(100)", "cells_in_the_ending": 1, "outer_planes_before_relaxing": "Co, Co at 1.8 Å", "note": "The lattice lengths are the unstrained crystal's, and the bare levels the strained film's.", "bare_work_function_eV": 4.42}, "fit": "8 cells of Co(100) on 1 of Cs₂PtC₂(11-20), with [011] along [0001], in 50.8 Å² and 96 atoms; the film is strained by +5.0% and −1.4% in the plane and −1.9% along its normal", "values": {"electron_barrier_eV": 0.67, "hole_barrier_eV": 0.85, "work_of_separation_J_per_m2": 1.04, "shortest_distance_across_A": 2.14, "interface_dipole_eV": 2.56}, "standard_errors": {}, "definitions": {"electron_barrier_eV": "The substrate's conduction edge less the Fermi level.", "hole_barrier_eV": "The Fermi level less the substrate's valence edge.", "work_of_separation_J_per_m2": "The energy to part the interface into two relaxed slabs, with the film still strained.", "shortest_distance_across_A": "The shortest distance between an atom of the substrate and one of the film.", "interface_dipole_eV": "How far joining raises the film's levels against the substrate's, from where a common vacuum level puts them."}, "search": ["the learned potential PET-MAD, with D3's dispersion, relaxed 32 placings, and has a work of separation of 1.48 J/m² for this one", "Cs₂PtC₂ ends, before relaxing and in one cell of its face, in Cs₂PtC₂, Cs₂PtC₂ at 2.8 Å", "the potential has no spin, and was given Ni in place of Co", "in the search, ferromagnetic Co kept its bulk's structure throughout"], "other_endings": [], "bonding": "shortest distance across 2.14 Å (Co–C, the film's atom first); contacts within 1.17 times their covalent radii and 0.7 Å of both atoms' shortest: Co–C 7.9 per nm² at 2.14–2.18 Å, Co–Pt 7.9 per nm² at 2.62–2.64 Å, Co–Cs 7.9 per nm² at 3.16–3.36 Å", "structure": {"cell_A": [[5.199, 0.0, 0.0], [0.0, 9.766, 0.0], [0.0, 0.0, 46.08]], "symbols": "Cs Cs Pt C C Cs Cs Pt C C Cs Cs Pt C C Cs Cs Pt C C Cs Cs Pt C C Cs Cs Pt C C Cs Cs Pt C C Cs Cs Pt C C Co Co Co Co Co Co Co Co Co Co Co Co Co Co Co Co Co Co Co Co Co Co Co Co Co Co Co Co Co Co Co Co Co Co Co Co Co Co Co Co Co Co Co Co Co Co Co Co Co Co Co Co Co Co Co Co", "substrate_atoms": 40, "positions_from_the_learned_potential_A": [[3.48, 7.88, 6.73], [1.72, 1.91, 6.71], [5.18, 4.89, 7.17], [3.22, 4.87, 7.17], [1.95, 4.91, 7.17], [3.73, 3.2, 9.8], [1.45, 6.58, 9.8], [0.0, 0.01, 9.44], [3.23, 9.76, 9.46], [1.97, 0.02, 9.46], [3.76, 8.14, 12.5], [1.44, 1.63, 12.5], [0.0, 4.88, 12.5], [3.23, 4.88, 12.5], [1.96, 4.88, 12.5], [3.76, 3.26, 15.32], [1.44, 6.51, 15.32], [0.0, 0.0, 15.32], [3.23, 0.0, 15.32], [1.96, 0.0, 15.32], [3.76, 8.14, 18.14], [1.44, 1.63, 18.14], [0.0, 4.88, 18.14], [3.23, 4.88, 18.14], [1.96, 4.88, 18.14], [3.76, 3.26, 20.96], [1.44, 6.51, 20.96], [0.0, 0.0, 20.96], [3.23, 0.0, 20.96], [1.96, 0.0, 20.96], [3.78, 8.11, 23.69], [1.2, 1.45, 24.21], [0.09, 4.87, 23.6], [3.32, 4.91, 23.59], [2.06, 4.86, 23.61], [3.69, 3.46, 26.35], [1.29, 6.8, 26.29], [3.84, 0.01, 27.14], [1.92, 0.06, 27.63], [0.57, 0.04, 27.62], [2.55, 1.26, 39.37], [3.85, 0.03, 37.65], [2.55, 1.26, 35.93], [3.85, 0.03, 34.22], [2.55, 1.26, 32.5], [3.85, 0.03, 30.78], [2.55, 1.26, 29.06], [2.55, 8.58, 39.37], [3.85, 7.36, 37.65], [2.55, 8.58, 35.93], [3.85, 7.36, 34.22], [2.55, 8.58, 32.5], [3.85, 7.36, 30.78], [2.55, 8.58, 29.06], [2.55, 6.14, 39.37], [3.85, 4.92, 37.65], [2.55, 6.14, 35.93], [3.85, 4.92, 34.22], [2.55, 6.14, 32.5], [3.85, 4.92, 30.78], [2.55, 6.14, 29.06], [2.55, 3.7, 39.37], [3.85, 2.48, 37.65], [2.55, 3.7, 35.93], [3.85, 2.48, 34.22], [2.55, 3.7, 32.5], [3.85, 2.48, 30.78], [2.55, 3.7, 29.06], [5.15, 1.26, 39.37], [1.25, 0.03, 37.65], [5.15, 1.26, 35.93], [1.25, 0.03, 34.22], [5.15, 1.26, 32.5], [1.25, 0.03, 30.78], [5.15, 1.26, 29.06], [5.15, 8.58, 39.37], [1.25, 7.36, 37.65], [5.15, 8.58, 35.93], [1.25, 7.36, 34.22], [5.15, 8.58, 32.5], [1.25, 7.36, 30.78], [5.15, 8.58, 29.06], [5.15, 6.14, 39.37], [1.25, 4.92, 37.65], [5.15, 6.14, 35.93], [1.25, 4.92, 34.22], [5.15, 6.14, 32.5], [1.25, 4.92, 30.78], [5.15, 6.14, 29.06], [5.15, 3.7, 39.37], [1.25, 2.48, 37.65], [5.15, 3.7, 35.93], [1.25, 2.48, 34.22], [5.15, 3.7, 32.5], [1.25, 2.48, 30.78], [5.15, 3.7, 29.06]], "relaxed_positions_A": [[3.48, 7.88, 6.73], [1.72, 1.91, 6.71], [5.18, 4.89, 7.17], [3.22, 4.87, 7.17], [1.95, 4.91, 7.17], [3.73, 3.2, 9.8], [1.45, 6.58, 9.8], [0.0, 0.01, 9.44], [3.23, 9.76, 9.46], [1.97, 0.02, 9.46], [3.76, 8.14, 12.5], [1.44, 1.63, 12.5], [0.0, 4.88, 12.5], [3.23, 4.88, 12.5], [1.96, 4.88, 12.5], [3.76, 3.26, 15.32], [1.44, 6.51, 15.32], [0.0, 0.0, 15.32], [3.23, 0.0, 15.32], [1.96, 0.0, 15.32], [3.76, 8.14, 18.14], [1.44, 1.63, 18.14], [0.0, 4.88, 18.14], [3.23, 4.88, 18.14], [1.96, 4.88, 18.14], [3.76, 3.26, 20.96], [1.44, 6.51, 20.96], [0.0, 0.0, 20.96], [3.23, 0.0, 20.96], [1.96, 0.0, 20.96], [3.78, 8.12, 23.65], [1.24, 1.48, 24.09], [0.07, 4.87, 23.6], [3.3, 4.9, 23.59], [2.04, 4.85, 23.61], [3.7, 3.46, 26.3], [1.28, 6.8, 26.2], [3.85, 0.01, 27.14], [1.91, 0.05, 27.42], [0.59, 0.05, 27.42], [2.55, 1.26, 39.38], [3.85, 0.04, 37.66], [2.55, 1.26, 35.94], [3.85, 0.04, 34.23], [2.55, 1.25, 32.52], [3.85, 0.04, 30.77], [2.55, 1.28, 29.06], [2.55, 8.58, 39.38], [3.85, 7.36, 37.66], [2.55, 8.58, 35.94], [3.85, 7.36, 34.23], [2.55, 8.59, 32.52], [3.85, 7.39, 30.81], [2.56, 8.56, 29.07], [2.55, 6.14, 39.38], [3.85, 4.92, 37.66], [2.55, 6.14, 35.94], [3.85, 4.92, 34.23], [2.55, 6.15, 32.53], [3.85, 4.92, 30.86], [2.57, 6.13, 29.21], [2.55, 3.7, 39.38], [3.85, 2.48, 37.66], [2.55, 3.7, 35.94], [3.85, 2.48, 34.23], [2.55, 3.69, 32.53], [3.85, 2.45, 30.81], [2.53, 3.71, 29.22], [5.15, 1.26, 39.38], [1.25, 0.04, 37.66], [5.15, 1.26, 35.94], [1.25, 0.04, 34.23], [5.15, 1.25, 32.52], [1.25, 0.04, 30.79], [5.15, 1.29, 29.05], [5.15, 8.58, 39.38], [1.25, 7.36, 37.66], [5.15, 8.58, 35.94], [1.25, 7.36, 34.23], [5.15, 8.59, 32.52], [1.25, 7.39, 30.8], [5.14, 8.56, 29.07], [5.15, 6.14, 39.38], [1.25, 4.92, 37.66], [5.15, 6.14, 35.94], [1.25, 4.92, 34.23], [5.15, 6.15, 32.53], [1.25, 4.93, 30.85], [5.13, 6.13, 29.2], [5.15, 3.7, 39.38], [1.25, 2.48, 37.66], [5.15, 3.7, 35.94], [1.25, 2.48, 34.23], [5.15, 3.69, 32.53], [1.25, 2.45, 30.81], [5.17, 3.72, 29.21]], "largest_force_eV_per_A": 0.045}, "notes_on_the_results": {"known_limit": "Against measurements of liquid metals on crystals with a gap, this method's works of separation did worse than predicting no change. They are those of ideal, clean faces, and can be many times the measured ones, above all on diamond, SiC and nitrides. ", "warnings": ["The joined cell has rearranged, moving an atom of C in Cs₂PtC₂ by 1.6 Å, and another search could end elsewhere."]}, "run_times": ["structure search with the learned potential PET-MAD and D3 (96 atoms): 226 s on 16 vCPUs (AMD EPYC).", "r²SCAN+rVV10 potentials and edges of a bulk crystal in our DFT code (5 atoms): 6 s on 16 vCPUs (AMD EPYC).", "HSE06 band edges of a bulk crystal in our DFT code (5 atoms): 8 s on 16 vCPUs (AMD EPYC).", "r²SCAN+rVV10 relaxation of a slab in our DFT code, 3 runs (40 to 96 atoms): 35 to 1,101 s each on 16 vCPUs (AMD EPYC, Intel Xeon).", "r²SCAN+rVV10 single point of a slab in our DFT code (96 atoms): 475 s on 60 vCPUs (Intel Xeon).", "r²SCAN+rVV10 single point of a slab in our DFT code, 2 runs (40 to 56 atoms): 34 to 107 s each on 16 vCPUs (AMD EPYC, Intel Xeon)."]}